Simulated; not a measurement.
{"formula": "Ti6Ge2As", "space_group": "P-62m", "property": "orbital make-up of the electronic states", "method": {"name": "r²SCAN, with Löwdin's projections of the states", "program": "our DFT code", "known_error": "In our tests on 61 crystals, our DFT code and VASP agreed within 0.05 eV on a centre and 1 point on a share nine times in ten, but another choice of orbitals often changes a share by 10 to 60% of itself, and typically moves a centre by 0.1 eV, or by 0.3 for an early metal's d and 0.7 for a metal's p."}, "notes": ["Our DFT code projects the states on free atoms' orbitals, made orthogonal by Löwdin's method, and our own script averages over energy, so counts and shares are approximate.", "A shell's centre is the mean energy of the middle 80% of its filled states, over all its element's atoms, and its marks are the means around their 10% and 90% points. Its count includes its share of the bonds, so a formally empty shell has one too.", "Energies are from the Fermi level, and states are counted down to −17 eV. A shell may have gaps between its marks, so its centre is a mean and needn't be a level. Weight in a distant band can pull a mark far out, and the centre too.", "Densities of states are of both spins, and are converged to about 5%, except beside narrow peaks and in dips. Those at the Fermi level are averaged over about 0.1 eV, so beside a steep edge they take in its tail.", "The rest of the states lies in shells that aren't named, such as most elements' outer s, or in no orbital, as between the atoms. Most metals' empty p shells aren't projected on, so their neighbours' counts and shares take in part of that weight."], "values": {"filled_shells": {"Ti 3d": {"electrons_per_atom": 3.0, "centre_eV": -1.57, "lower_mark_eV": -4.7, "upper_mark_eV": -0.4}, "Ge 4s": {"electrons_per_atom": 1.4, "centre_eV": -9.17, "lower_mark_eV": -10.0, "upper_mark_eV": -7.0}, "Ge 4p": {"electrons_per_atom": 3.3, "centre_eV": -3.03, "lower_mark_eV": -4.8, "upper_mark_eV": -1.6}, "As 4s": {"electrons_per_atom": 1.5, "centre_eV": -12.4, "lower_mark_eV": -12.8, "upper_mark_eV": -10.4}, "As 4p": {"electrons_per_atom": 3.8, "centre_eV": -4.5, "lower_mark_eV": -5.6, "upper_mark_eV": -2.9}}, "states_at_the_fermi_level_per_eV_per_atom": 0.36, "mean_states_per_eV_per_atom_in_ranges_from_the_fermi_level": {"−1.5 to 0 eV": 0.98, "−0.3 to 0 eV": 0.44, "0 to 0.3 eV": 0.35, "0 to 1.5 eV": 0.8}, "shares_at_the_fermi_level_percent": {"Ti 3d": 89, "Ge 4p": 6, "As 4p": 1, "the rest": 4}, "states_at_the_fermi_level_per_eV_per_atom_of_its_element": {"Ti 3d": 0.48, "Ge 4s": 0.002, "Ge 4p": 0.089, "As 4s": 0.006, "As 4p": 0.022}}, "structure": {"cell": {"a": 6.875, "c": 3.546}, "sites": [["Ti", "3f", 0.2575, 0, 0], ["Ti", "3g", 0.5972, 0, 0.5], ["Ge", "2c", "1/3", "2/3", 0], ["As", "1b", 0, 0, 0.5]], "relaxed_in": "r²SCAN", "starting_structure": "a guess, made by putting other elements into a known structure and scaling its cell"}, "ground_state": {"method": "r²SCAN", "program": "our DFT code", "energy_above_hull_meV_per_atom": 0, "magnetic_order": "none"}, "notes_on_the_results": {"notes": ["Within 1.5 eV of the Fermi level the density of states, per eV and atom and averaged over about 0.1 eV, is highest (1.70) at −1.05 eV. It stays above half of that from −1.33 to −0.48 eV. Within 1.5 eV of the Fermi level it is lowest (0.33) at the lower end of that range."]}, "run_times": {"this_property": ["Our DFT code, r²SCAN single point with density of states (9 atoms, 360 k-points, 2,299-point k-mesh for the density of states): 73 s on 4 vCPUs (AMD EPYC)."]}}